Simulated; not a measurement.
{"series": "Adsorption of PCl3 on bare oxides", "what_changes": "the oxide", "about": "These values are gathered from the members' own records, and the series may have further members that aren't given here. A pair of members is compared in the methods that have both. The methods disagree on it if two put it in opposite orders, each by more than any stated margin, and it's otherwise too close to tell if one is within that margin. Signs are counted likewise. A percentage is null where the mean size is within the margin. Agreement between methods doesn't show that they're right.", "quantities": [{"quantity": "adsorption energy, in eV", "methods_and_checks": ["Plane-wave PAW DFT, with one adsorbate in a periodic slab's cell. A learned potential proposed the poses, r²SCAN+rVV10 relaxed the best, and the other functionals took its lowest structure, which they relaxed again on metals and left as it was elsewhere, so another form may be lower in them. Each value is for the lowest structure found in which the adsorbate stays whole, counted from the clean slab and the free adsorbate, and is negative for binding. A member that reacted in every start, or in effect in its lowest structure, is missing. Reactions weren't searched for and no barrier was calculated, so a member with no remark on a lower product may be only metastable too. Members can also differ in their cell, as each one's coverage shows, and unlike surfaces in their slab's thickness and in how fully they're ended."], "members": [{"member": "bare α-Al₂O₃(0001)", "note": "0.7 per nm²; P bonded to the surface's Al at 2.50 Å; the search also met a lower product of a reaction, at -4.76 eV in r²SCAN+rVV10; its class is unchecked against measurements", "r²SCAN+rVV10": -0.82, "rev-vdW-DF2": -0.68, "RPBE-D3": -0.75, "HSE06-D3": -1.02, "ωB97M-V": -0.76}, {"member": "bare anatase TiO₂(101)", "note": "0.9 per nm²; Cl bonded to the surface's Ti at 2.95 Å; the search also met a lower product of a reaction, at -1.89 eV in r²SCAN+rVV10; its class is unchecked against measurements", "r²SCAN+rVV10": -0.73, "rev-vdW-DF2": -0.59, "RPBE-D3": -0.54, "HSE06-D3": -0.83, "ωB97M-V": -0.77}, {"member": "bare monoclinic ZrO₂(-111)", "note": "0.8 per nm²; Cl bonded to the surface's Zr at 2.68 Å; the search also met a lower product of a reaction, at -3.08 eV in r²SCAN+rVV10; its class is unchecked against measurements", "r²SCAN+rVV10": -1.05, "rev-vdW-DF2": -0.86, "RPBE-D3": -0.59, "HSE06-D3": -1.24, "ωB97M-V": -1.06}, {"member": "bare monoclinic HfO₂(-111)", "note": "0.8 per nm²; Cl bonded to the surface's Hf at 2.65 Å; the search also met a lower product of a reaction, at -3.11 eV in r²SCAN+rVV10; its class is unchecked against measurements", "r²SCAN+rVV10": -1.12, "rev-vdW-DF2": -0.9, "RPBE-D3": -0.64, "HSE06-D3": -1.26, "ωB97M-V": -1.12}], "agreement": {"margin": 0.05, "all methods": {"on_each_member's_sign": {"agree": 4, "disagree": 0}, "on_each_pair's_order": {"agree": 1, "disagree": 2, "too_close_to_tell": 3}}, "rev-vdW-DF2 against r²SCAN+rVV10": {"on_each_member's_sign": {"agree": 4, "disagree": 0}, "on_each_pair's_order": {"agree": 5, "disagree": 0, "too_close_to_tell": 1}, "mean_difference": 0.173, "mean_absolute_difference_as_percent_of_the_mean_size": 18.5, "mean_absolute_difference_in_changes_between_members_as_percent_of_their_mean_size": 20.7}, "RPBE-D3 against r²SCAN+rVV10": {"on_each_member's_sign": {"agree": 4, "disagree": 0}, "on_each_pair's_order": {"agree": 2, "disagree": 2, "too_close_to_tell": 2}, "mean_difference": 0.3, "mean_absolute_difference_as_percent_of_the_mean_size": 32.3, "mean_absolute_difference_in_changes_between_members_as_percent_of_their_mean_size": 107.1}, "HSE06-D3 against r²SCAN+rVV10": {"on_each_member's_sign": {"agree": 4, "disagree": 0}, "on_each_pair's_order": {"agree": 5, "disagree": 0, "too_close_to_tell": 1}, "mean_difference": -0.157, "mean_absolute_difference_as_percent_of_the_mean_size": 16.9, "mean_absolute_difference_in_changes_between_members_as_percent_of_their_mean_size": 25.0}, "ωB97M-V against r²SCAN+rVV10": {"on_each_member's_sign": {"agree": 4, "disagree": 0}, "on_each_pair's_order": {"agree": 5, "disagree": 0, "too_close_to_tell": 1}, "mean_difference": 0.0025, "mean_absolute_difference_as_percent_of_the_mean_size": 3.0, "mean_absolute_difference_in_changes_between_members_as_percent_of_their_mean_size": 22.1}}}]}